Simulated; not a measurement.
{"formula": "Na3POSe3", "space_group": "Cmc2_1", "property": "orbital make-up of the electronic states", "method": {"name": "r²SCAN, with Löwdin's projections of the states", "program": "our DFT code", "known_error": "In our tests on 61 crystals, our DFT code and VASP agreed within 0.05 eV on a centre and 1 point on a share nine times in ten, but another choice of orbitals often changes a share by 10 to 60% of itself, and typically moves a centre by 0.1 eV, or by 0.3 for an early metal's d and 0.7 for a metal's p."}, "notes": ["Our DFT code projects the states on free atoms' orbitals, made orthogonal by Löwdin's method, and our own script averages over energy, so counts and shares are approximate.", "A shell's centre is the mean energy of the middle 80% of its filled states, over all its element's atoms, and its marks are the means around their 10% and 90% points. Its count includes its share of the bonds, so a formally empty shell has one too.", "What a shell has below the lowest energy that is counted, as in the 2s bands of N, O and F, is left out, so its count can be short.", "Energies are from the valence-band top, and states are counted down to −12 eV. A shell may have gaps between its marks, so its centre is a mean and needn't be a level. Weight in a distant band can pull a mark far out, and the centre too.", "The shares of the highest filled and the lowest empty state are means over any states that are degenerate with them. Those within 0.3 eV can differ, since a flatter band nearby can outweigh that state.", "These states are calculated without spin–orbit coupling, which would split Se 4p.", "The remaining notes are on the crystal's structure and ground state.", "The gap in r²SCAN is typically 20 to 30% too narrow, by our tests."], "caution": "Some of these results are doubtful; see the notes after them.", "values": {"filled_shells": {"P 3p": {"electrons_per_atom": 1.7, "centre_eV": -4.9, "lower_mark_eV": -5.3, "upper_mark_eV": -2.6}, "O 2p": {"electrons_per_atom": 5.0, "centre_eV": -3.97, "lower_mark_eV": -6.3, "upper_mark_eV": -1.8}, "Se 4p": {"electrons_per_atom": 4.8, "centre_eV": -1.42, "lower_mark_eV": -4.3, "upper_mark_eV": -0.3}}, "shares_within_0.3_eV_of_the_valence_band_top_percent": {"Se 4p": 97, "O 2p": 1, "the rest": 2}, "shares_within_0.3_eV_of_the_conduction_band_bottom_percent": {"Se 4p": 42, "P 3p": 9, "O 2p": 2, "the rest": 47}, "shares_of_the_highest_filled_state_percent": {"Se 4p": 99, "the rest": 1}, "shares_of_the_lowest_empty_state_percent": {"Se 4p": 37, "P 3p": 9, "O 2p": 1, "the rest": 52}}, "structure": {"cell": {"a": 9.845, "b": 12.169, "c": 6.077}, "sites": [["Na", "4a", 0, 0.1454, 0], ["Na", "8b", 0.2001, 0.3844, 0.0728], ["P", "4a", 0, 0.2939, 0.4425], ["O", "4a", 0, 0.3083, 0.1921], ["Se", "4a", 0, 0.1144, 0.5181], ["Se", "8b", 0.1854, 0.367, 0.5848]], "relaxed_in": "r²SCAN", "starting_structure": "a guess, made by putting other elements into another crystal's structure, and relaxing or resizing it with learned potentials"}, "ground_state": {"method": "r²SCAN", "program": "our DFT code", "energy_above_hull_meV_per_atom": 0, "magnetic_order": "none"}, "notes_on_the_results": {"notes": ["The rest of the states lies in shells that aren't named, such as most elements' outer s, or in no orbital, as between the atoms. At the conduction-band bottom it is so large that the named shells are a poor description. Most metals' empty p shells aren't projected on, so their neighbours' counts and shares take in part of that weight."]}, "run_times": {"this_property": ["Our DFT code, r²SCAN single point with density of states (16 atoms, 4×4×4 k-mesh, 576-point k-mesh for the density of states): 42 s on 16 vCPUs (AMD EPYC)."]}}